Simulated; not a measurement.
{"material": "amorphous Si₁₇Se₅₇.₃Te₂₅.₇", "family": "chalcogenide glasses", "design": {"Ge": 0, "As": 0, "Sb": 0, "Si": 17, "Ga": 0, "chalcogens": {"Se": 69, "Te": 31}}, "nominal_atomic_percent": {"Si": 17, "Se": 57.27, "Te": 25.73}, "method": "One small cell of this glass, which a learned potential quenched from the melt. r²SCAN-D3 in the DFT code relaxed the atoms without spin, in a cell whose volume the potential had set, and HSE06 was run on the result. A gap lies between a cell's highest filled and lowest empty levels at Γ. The gap without tail states leaves about four orbitals per hundred atoms out of each band. The formation energy is from the elements' crystals, with no correction. The quench is many orders of magnitude faster than any real melt's, and the glass has no hydrogen or pores, so a deposited film may be denser or lighter. This composition may crystallise or unmix when it is really melted. In tests r²SCAN-D3 lowered the potential's resting cells by 20 to 75 meV/atom, so the potential's structures are approximate.", "check_against_measurements": "None of these values has been checked against measurements.", "atoms_in_the_cell": {"Se": 47, "Si": 14, "Te": 21}, "shows_crystalline_order": false, "formation_energy_ev_per_atom": -0.149, "r2scan_gap_ev": 1.049, "r2scan_gap_without_tail_states_ev": 1.503, "hse06_gap_ev": 1.446, "hse06_gap_without_tail_states_ev": 2.019, "relaxation": {"converged": true, "steps": 19, "energy_change_ev": -2.412, "largest_force_left_ev_per_angstrom": 0.042}, "structure_from_the_learned_potential": {"cubic_cell_side_angstrom": 14.003, "positions_angstrom": {"Se": [[10.391, 7.804, 12.434], [12.576, 4.615, 3.897], [11.396, 12.905, 13.075], [2.249, 13.183, 2.541], [0.856, 0.43, 5.336], [10.187, 2.732, 2.02], [4.012, 0.119, 7.623], [8.815, 2.404, 6.759], [4.863, 4.021, 12.376], [7.422, 9.089, 8.595], [9.254, 0.703, 10.188], [5.53, 11.72, 4.761], [2.059, 2.966, 2.772], [0.604, 7.08, 6.017], [7.669, 0.308, 3.283], [8.915, 10.747, 3.503], [11.177, 13.126, 7.416], [12.562, 5.069, 0.116], [6.853, 9.463, 12.312], [1.128, 4.484, 11.87], [4.606, 1.313, 4.502], [12.958, 8.805, 0.71], [2.626, 3.786, 6.584], [10.261, 11.854, 1.875], [13.9, 1.55, 0.326], [1.992, 13.332, 10.724], [2.464, 10.337, 12.957], [9.312, 4.13, 12.556], [6.29, 11.961, 1.037], [7.233, 8.243, 5.049], [13.442, 10.744, 6.005], [4.704, 1.297, 0.702], [9.903, 10.892, 10.138], [8.109, 0.911, 13.645], [6.755, 4.253, 1.096], [4.553, 8.773, 2.59], [4.071, 8.86, 6.445], [7.448, 12.586, 8.028], [5.591, 0.496, 10.849], [9.985, 6.602, 1.965], [2.562, 7.777, 9.878], [4.547, 11.047, 9.867], [6.651, 2.193, 7.724], [11.165, 10.901, 6.609], [5.846, 5.974, 8.013], [4.837, 5.143, 4.225], [13.391, 11.095, 3.673]], "Si": [[2.469, 11.108, 10.796], [3.497, 3.299, 4.518], [7.111, 12.094, 3.159], [7.364, 6.968, 9.414], [5.337, 9.439, 4.62], [7.192, 0.514, 9.203], [9.517, 12.809, 8.954], [6.118, 8.022, 7.03], [6.652, 0.205, 1.245], [11.295, 4.739, 2.004], [8.575, 3.035, 0.409], [3.422, 1.136, 2.579], [11.494, 7.084, 0.306], [4.048, 13.265, 9.726]], "Te": [[0.455, 2.453, 6.834], [2.595, 7.798, 12.435], [12.236, 1.28, 12.424], [1.234, 13.349, 0.2], [6.562, 6.957, 11.805], [13.129, 3.79, 10.466], [11.923, 13.169, 3.298], [7.15, 4.225, 3.632], [9.224, 4.881, 6.478], [12.54, 7.086, 4.601], [2.054, 12.667, 6.736], [2.118, 9.52, 3.027], [0.895, 9.667, 9.44], [7.161, 3.764, 11.137], [11.722, 7.6, 8.835], [12.191, 11.561, 11.063], [8.991, 9.553, 13.682], [13.621, 5.761, 8.182], [9.638, 5.661, 9.235], [3.179, 3.833, 10.497], [0.925, 7.457, 1.66]]}}, "structure_relaxed_by_dft": {"cubic_cell_side_angstrom": 14.003, "positions_angstrom": {"Se": [[10.281, 8.348, 12.588], [12.301, 4.638, 3.985], [11.219, 12.819, 12.929], [1.978, 13.296, 2.348], [0.725, 0.363, 5.448], [9.994, 3.042, 2.044], [3.914, 13.99, 7.472], [8.929, 2.637, 6.735], [5.291, 3.649, 12.564], [7.529, 9.009, 8.133], [9.206, 0.75, 9.993], [5.535, 11.429, 4.719], [1.936, 3.065, 2.873], [0.563, 6.885, 6.028], [7.536, 0.219, 3.419], [8.852, 10.655, 3.351], [11.228, 13.18, 7.266], [12.271, 5.341, 0.139], [6.777, 9.626, 11.863], [1.723, 4.646, 12.42], [4.393, 1.217, 4.589], [13.049, 8.946, 0.462], [2.554, 3.655, 6.768], [10.214, 11.663, 1.664], [13.277, 1.631, 0.6], [1.925, 13.154, 10.629], [2.356, 10.31, 12.997], [9.191, 4.341, 12.557], [6.111, 12.099, 1.017], [7.153, 7.941, 4.597], [13.636, 10.634, 5.9], [4.665, 1.527, 0.903], [9.911, 10.963, 9.965], [7.976, 1.11, 13.764], [6.827, 4.693, 1.251], [4.366, 8.733, 2.294], [4.096, 8.565, 6.199], [7.46, 12.659, 7.791], [5.518, 0.5, 10.597], [9.967, 7.036, 2.16], [3.224, 7.714, 10.223], [4.451, 10.935, 9.7], [6.699, 2.348, 7.568], [11.828, 10.821, 7.334], [6.133, 5.841, 7.777], [4.826, 4.992, 4.514], [12.945, 10.327, 3.647]], "Si": [[2.481, 10.945, 10.883], [3.35, 3.229, 4.674], [7.04, 12.022, 3.114], [7.512, 6.994, 9.208], [5.249, 9.188, 4.313], [7.166, 0.585, 8.968], [9.535, 12.862, 8.748], [6.214, 7.829, 6.681], [6.541, 0.319, 1.356], [11.105, 5.053, 2.101], [8.39, 3.276, 0.414], [3.236, 1.181, 2.643], [11.357, 7.435, 0.367], [3.956, 13.161, 9.551]], "Te": [[0.366, 2.272, 7.0], [2.274, 7.579, 12.592], [11.99, 1.251, 12.489], [1.281, 0.082, 0.047], [6.418, 7.101, 11.481], [13.778, 3.954, 10.935], [12.168, 12.676, 2.909], [7.033, 3.997, 3.745], [9.881, 5.044, 6.732], [12.303, 6.993, 5.061], [2.047, 12.447, 6.57], [1.99, 9.678, 2.923], [1.412, 9.258, 9.13], [7.268, 3.892, 10.89], [12.951, 7.94, 9.601], [12.179, 11.605, 10.94], [8.332, 9.506, 13.841], [0.078, 5.677, 8.501], [9.851, 5.898, 9.33], [3.33, 3.188, 11.01], [0.752, 7.515, 1.761]]}}, "run_times": ["a learned potential's quench at 0.5 K/ps in LAMMPS, 4 melts to a run, 4 runs (400 atoms): 4,654 to 6,572 s each on 4 vCPUs (AMD EPYC).", "a learned potential's quench of 6 small cells in LAMMPS (82 atoms): 218 s on 4 vCPUs (AMD EPYC).", "r²SCAN-D3 relaxation, 6 runs (78 to 82 atoms): 196 to 677 s each on 16 vCPUs (Intel Xeon).", "r²SCAN-D3 single point, 6 runs (78 to 82 atoms): 14 to 26 s each on 16 vCPUs (AMD EPYC, Intel Xeon).", "HSE06 single point, 6 runs (78 to 82 atoms): 31 to 64 s each on 16 vCPUs (AMD EPYC, Intel Xeon)."]}